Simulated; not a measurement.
{"material": "P-3m1 HfS₂(0001) on Cmcm MgTi₂O₅(001)", "family": "junctions of semiconductors and insulators", "design": {"substrate": "MgTi2O5", "film": "HfS2", "fit": 1}, "method": "One abrupt interface between two stoichiometric slabs in vacuum, at 0 K, with the film strained to the substrate. Indices are on the axes of each space group's standard setting. Each crystal was relaxed beforehand in r²SCAN+rVV10 in VASP. The learned potential PET-MAD ranked its faces and endings, and with D3 chose the arrangement, and but for magnetic metals and some other magnets set the film's thinning and inner displacements and each slab's far face, which DFT holds as they are. r²SCAN+rVV10 in our DFT code (PAW, 480 eV, dipole correction) relaxed up to 6 Å on each side of the interface, and the same atoms of each slab alone, for up to three pairs of endings. The values are those of the pair with the highest work of separation less the cost of its two cuts, which is the potential's less what the bare slabs gain in DFT. Band edges are those of the unstrained bulk crystals in HSE06, plus any spin–orbit shift from r²SCAN in VASP, lined up by the atoms' potentials in each slab's middle, and followed to the interface along any field there.", "check_against_measurements": {"summary": "The valence offsets were compared with published measurements on 103 pairs, whatever face was measured, and the conduction offsets on 40, many of them derived from measured gaps. They were 0.91 and 0.93 eV off (root mean square). Half of the valence offsets were within 0.38 eV, but 19 missed by over 1 eV, and the worst by 3.9 eV. Sorted afterwards, those with a face that is said to be made neutral by a partly filled plane, or with a warning of a field, did no better than predicting no change, and those with a gap of over 6 eV were about 1.2 eV off. The work and the dipole are unchecked. About a fifth of the library was added after this comparison: most of its magnets, ordered alloys and semimetals, every crystal of over 24 atoms, and those with Pr, Nd or a noble gas.", "properties": {"valence offset": {"bar": "missed, with a mean error in a change of 0.92 eV, against a bar of 0.35 and 1.76 for predicting no change", "least_change_taken_as_resolved": "0.95 eV"}, "conduction offset": {"bar": "missed, with a mean error in a change of 0.70 eV, against a bar of 0.35 and 1.42 for predicting no change", "least_change_taken_as_resolved": "0.95 eV"}}}, "known_limit": "Our DFT code often warns that a k-mesh, which is shifted off Γ, lacks the crystal's symmetry. For 107 bulk crystals with that warning, the HSE06 gaps were within 0.1 eV of VASP's. Its effect on the slabs is untested.", "warnings": ["Nothing tests how far the two crystals would react in time, or whether this interface could be grown. Other faces, endings or oxygen contents can give very different values."], "substrate": {"formula": "MgTi2O5", "space_group": "Cmcm", "lattice_lengths_A": [3.732, 9.705, 9.969], "face": "(001)", "cells_in_the_ending": 1, "outer_planes_before_relaxing": "MgO, O at 1.4 Å, TiO at 1.8 Å", "on_the_relaxed_bare_face": "each element's outermost atom lies at a depth of 0.0 Å for O, 0.1 Å for Mg and 1.7 Å for Ti", "hse06_gap_eV": 4.45, "r2scan_rvv10_gap_without_spin_orbit_coupling_eV": 3.23, "spin_orbit_coupling_included": false, "bare_ionisation_energy_eV": 6.24, "bare_electron_affinity_eV": 1.79}, "film": {"formula": "HfS2", "space_group": "P-3m1", "lattice_lengths_A": [3.63, 3.63, 5.885], "face": "(0001)", "cells_in_the_ending": 1, "outer_planes_before_relaxing": "S, Hf at 1.4 Å, S at 2.9 Å", "on_the_relaxed_bare_face": "each element's outermost atom lies at a depth of 0.0 Å for S and 1.4 Å for Hf", "note": "The lattice lengths are the unstrained crystal's, and the bare levels the strained film's.", "hse06_gap_eV": 1.85, "r2scan_rvv10_gap_without_spin_orbit_coupling_eV": 1.33, "spin_orbit_coupling_included": true, "bare_ionisation_energy_eV": 6.92, "bare_electron_affinity_eV": 5.08}, "fit": "6 cells of HfS₂(0001) on 4 of MgTi₂O₅(001), with [11-20] along [100], in 72.4 Å² and 200 atoms; the film is strained by +2.9% and +2.8% in the plane and −1.8% along its normal", "values": {"valence_offset_eV": -0.68, "conduction_offset_eV": -3.28, "work_of_separation_J_per_m2": 0.29, "shortest_distance_across_A": 2.92, "interface_dipole_eV": -0.0, "alignment": "staggered (type II), with the lower conduction edge in HfS₂ and the higher valence edge in MgTi₂O₅"}, "standard_errors": {"valence_offset_eV": 0.83, "conduction_offset_eV": 0.83, "interface_dipole_eV": 0.08, "shortest_distance_across_A": 0.04}, "definitions": {"valence_offset_eV": "The film's valence edge less the substrate's.", "conduction_offset_eV": "The film's conduction edge less the substrate's.", "work_of_separation_J_per_m2": "The energy to part the interface into two relaxed slabs, with the film still strained.", "shortest_distance_across_A": "The shortest distance between an atom of the substrate and one of the film.", "interface_dipole_eV": "How far joining raises the film's levels against the substrate's, from where a common vacuum level puts them.", "standard_errors": "Rough allowances for tied endings, a field in a slab, charge in r²SCAN's bands or a semimetal's gap on the k-mesh. They aren't statistical, and leave out the method's own error."}, "search": ["the learned potential PET-MAD, with D3's dispersion, relaxed 32 placings of 2 pairs of endings, and has a work of separation of 0.50 J/m² for this one", "MgTi₂O₅ ends, before relaxing and in one cell of its face, in MgO, O at 1.4 Å, TiO at 1.8 Å", "HfS₂ ends, before relaxing and in one cell of its face, in S, Hf at 1.4 Å, S at 2.9 Å"], "other_endings": ["in the same DFT with MgTi₂O₅ ending in O, TiO at 0.5 Å, TiO at 1.8 Å, O at 2.3 Å, which ranks 0.00 J/m² behind: valence offset +0.99 eV, conduction offset −1.62 eV, dipole −0.17 eV and work of separation 0.28 J/m², with a bare ionisation energy of 8.08 eV for MgTi₂O₅ and S–O nearest across (its joined cell's furthest atom, of Hf, moved 0.33 Å)", "another pair of endings ties with the first, in this ranking or in the potential's alone, so its values could have come first"], "bonding": "shortest distance across 2.92 Å (S–O, the film's atom first); contacts within 1.17 times their covalent radii and 0.7 Å of both atoms' shortest: none", "structure": {"cell_A": [[3.732, 0.0, 0.0], [0.0, 19.41, 0.0], [0.0, 0.0, 56.0]], "symbols": "O Ti O O Ti O Mg O O Ti O O Ti O Mg O O Ti O O Ti O Mg O O Ti O O Ti O Mg O O Ti O O Ti O Mg O O Ti O O Ti O Mg O O Ti O O Ti O Mg O O Ti O O Ti O Mg O O Ti O O Ti O Mg O O Ti O O Ti O Mg O O Ti O O Ti O Mg O O Ti O O Ti O Mg O O Ti O O Ti O Mg O O Ti O O Ti O Mg O O Ti O O Ti O Mg O O Ti O O Ti O Mg O S Hf S S Hf S S Hf S S Hf S S Hf S S Hf S S Hf S S Hf S S Hf S S Hf S S Hf S S Hf S S Hf S S Hf S S Hf S S Hf S S Hf S S Hf S S Hf S S Hf S S Hf S S Hf S S Hf S S Hf S", "substrate_atoms": 128, "positions_from_the_learned_potential_A": [[1.86, 14.13, 7.4], [3.73, 10.93, 8.05], [1.87, 11.48, 7.88], [3.73, 12.74, 9.14], [1.86, 13.19, 9.06], [3.73, 10.13, 9.69], [3.73, 11.63, 11.05], [1.87, 12.45, 10.99], [3.73, 10.16, 12.37], [1.87, 13.26, 12.84], [3.73, 12.75, 12.88], [1.87, 11.51, 14.13], [0.0, 11.0, 14.17], [1.87, 14.1, 14.64], [1.87, 12.65, 16.0], [0.0, 11.82, 16.0], [1.87, 14.1, 17.36], [0.0, 11.0, 17.82], [1.87, 11.51, 17.87], [3.73, 12.75, 19.11], [1.87, 13.26, 19.15], [3.73, 10.16, 19.62], [0.01, 11.61, 21.01], [1.88, 12.44, 20.96], [0.05, 10.13, 22.33], [1.89, 13.29, 22.8], [0.03, 12.77, 22.83], [1.92, 11.49, 24.01], [0.06, 11.02, 24.17], [1.88, 14.11, 24.66], [1.95, 12.54, 25.8], [0.09, 11.93, 25.81], [3.73, 18.98, 7.4], [1.86, 15.78, 8.05], [0.0, 16.33, 7.88], [1.87, 17.59, 9.14], [3.73, 18.04, 9.06], [1.86, 14.98, 9.69], [1.87, 16.49, 11.05], [0.0, 17.3, 10.99], [1.87, 15.01, 12.37], [3.73, 18.12, 12.84], [1.87, 17.6, 12.88], [3.73, 16.37, 14.13], [1.87, 15.85, 14.17], [3.73, 18.95, 14.64], [3.73, 17.5, 16.0], [1.87, 16.67, 16.0], [3.73, 18.95, 17.36], [1.87, 15.85, 17.82], [3.73, 16.37, 17.87], [1.87, 17.6, 19.11], [3.73, 18.12, 19.15], [1.87, 15.01, 19.62], [1.85, 16.46, 21.01], [3.72, 17.29, 20.96], [1.85, 15.0, 22.34], [3.7, 18.14, 22.81], [1.84, 17.61, 22.85], [3.69, 16.34, 24.05], [1.83, 15.88, 24.21], [3.69, 18.96, 24.65], [3.67, 17.42, 25.84], [1.8, 16.77, 25.86], [1.86, 4.43, 7.4], [3.73, 1.22, 8.05], [1.87, 1.77, 7.88], [3.73, 3.03, 9.14], [1.86, 3.48, 9.06], [3.73, 0.43, 9.69], [3.73, 1.93, 11.05], [1.87, 2.74, 10.99], [3.73, 0.46, 12.37], [1.87, 3.56, 12.84], [3.73, 3.04, 12.88], [1.87, 1.81, 14.13], [0.0, 1.29, 14.17], [1.87, 4.4, 14.64], [1.87, 2.95, 16.0], [0.0, 2.12, 16.0], [1.87, 4.4, 17.36], [0.0, 1.29, 17.82], [1.87, 1.81, 17.87], [3.73, 3.04, 19.11], [1.87, 3.56, 19.15], [3.73, 0.46, 19.62], [3.72, 1.9, 21.0], [1.85, 2.74, 20.96], [3.68, 0.43, 22.33], [1.84, 3.59, 22.8], [3.7, 3.06, 22.83], [1.81, 1.78, 24.01], [3.68, 1.32, 24.17], [1.85, 4.4, 24.66], [1.79, 2.83, 25.81], [3.65, 2.23, 25.81], [3.73, 9.28, 7.4], [1.86, 6.07, 8.05], [0.0, 6.62, 7.88], [1.87, 7.88, 9.14], [3.73, 8.33, 9.06], [1.86, 5.28, 9.69], [1.87, 6.78, 11.05], [0.0, 7.6, 10.99], [1.87, 5.31, 12.37], [3.73, 8.41, 12.84], [1.87, 7.9, 12.88], [3.73, 6.66, 14.13], [1.87, 6.15, 14.17], [3.73, 9.25, 14.64], [3.73, 7.8, 16.0], [1.87, 6.97, 16.0], [3.73, 9.25, 17.36], [1.87, 6.15, 17.82], [3.73, 6.66, 17.87], [1.87, 7.9, 19.11], [3.73, 8.41, 19.15], [1.87, 5.31, 19.62], [1.88, 6.75, 21.01], [0.02, 7.58, 20.96], [1.88, 5.29, 22.34], [0.04, 8.43, 22.81], [1.9, 7.91, 22.85], [0.04, 6.64, 24.05], [1.91, 6.17, 24.21], [0.04, 9.26, 24.65], [0.07, 7.72, 25.84], [1.93, 7.07, 25.86], [2.8, 9.77, 48.6], [0.93, 10.85, 47.21], [0.93, 8.69, 45.83], [2.8, 9.77, 42.82], [0.94, 10.85, 41.43], [0.94, 8.69, 40.04], [2.8, 9.77, 37.04], [0.94, 10.85, 35.65], [0.94, 8.69, 34.26], [2.69, 9.74, 31.23], [0.82, 10.85, 29.9], [0.84, 8.69, 28.44], [0.94, 6.54, 48.6], [2.8, 7.61, 47.21], [2.8, 5.46, 45.83], [0.94, 6.54, 42.82], [2.8, 7.62, 41.43], [2.8, 5.46, 40.04], [0.94, 6.54, 37.04], [2.8, 7.62, 35.65], [2.8, 5.46, 34.26], [0.89, 6.55, 31.25], [2.74, 7.58, 29.85], [2.83, 5.41, 28.49], [2.8, 3.3, 48.6], [0.93, 4.38, 47.21], [0.93, 2.22, 45.83], [2.8, 3.3, 42.82], [0.94, 4.38, 41.43], [0.94, 2.22, 40.04], [2.8, 3.3, 37.04], [0.94, 4.38, 35.65], [0.94, 2.22, 34.26], [2.87, 3.28, 31.29], [0.98, 4.37, 29.92], [1.06, 2.23, 28.52], [0.94, 0.07, 48.6], [2.8, 1.14, 47.21], [2.8, 18.4, 45.83], [0.94, 0.07, 42.82], [2.8, 1.15, 41.43], [2.8, 18.4, 40.04], [0.94, 0.07, 37.04], [2.8, 1.15, 35.65], [2.8, 18.4, 34.26], [1.04, 0.03, 31.23], [2.92, 1.14, 29.9], [2.9, 18.4, 28.44], [2.8, 16.24, 48.6], [0.93, 17.32, 47.21], [0.93, 15.16, 45.83], [2.8, 16.24, 42.82], [0.94, 17.32, 41.43], [0.94, 15.16, 40.04], [2.8, 16.24, 37.04], [0.94, 17.32, 35.65], [0.94, 15.16, 34.26], [2.84, 16.26, 31.25], [0.99, 17.28, 29.85], [0.9, 15.12, 28.49], [0.94, 13.01, 48.6], [2.8, 14.08, 47.21], [2.8, 11.93, 45.83], [0.94, 13.01, 42.82], [2.8, 14.09, 41.43], [2.8, 11.93, 40.04], [0.94, 13.01, 37.04], [2.8, 14.09, 35.65], [2.8, 11.93, 34.26], [0.86, 12.98, 31.28], [2.75, 14.08, 29.92], [2.67, 11.93, 28.52]], "relaxed_positions_A": [[1.86, 14.13, 7.4], [3.73, 10.93, 8.05], [1.87, 11.48, 7.88], [3.73, 12.74, 9.14], [1.86, 13.19, 9.06], [3.73, 10.13, 9.69], [3.73, 11.63, 11.05], [1.87, 12.45, 10.99], [3.73, 10.16, 12.37], [1.87, 13.26, 12.84], [3.73, 12.75, 12.88], [1.87, 11.51, 14.13], [0.0, 11.0, 14.17], [1.87, 14.1, 14.64], [1.87, 12.65, 16.0], [0.0, 11.82, 16.0], [1.87, 14.1, 17.36], [0.0, 11.0, 17.82], [1.87, 11.51, 17.87], [3.73, 12.75, 19.11], [1.87, 13.26, 19.15], [3.73, 10.16, 19.62], [0.01, 11.61, 20.99], [1.88, 12.45, 20.98], [0.04, 10.14, 22.34], [1.88, 13.28, 22.78], [0.02, 12.77, 22.85], [1.91, 11.48, 24.02], [0.04, 11.01, 24.16], [1.88, 14.12, 24.67], [1.92, 12.53, 25.77], [0.06, 11.92, 25.85], [3.73, 18.98, 7.4], [1.86, 15.78, 8.05], [0.0, 16.33, 7.88], [1.87, 17.59, 9.14], [3.73, 18.04, 9.06], [1.86, 14.98, 9.69], [1.87, 16.49, 11.05], [0.0, 17.3, 10.99], [1.87, 15.01, 12.37], [3.73, 18.12, 12.84], [1.87, 17.6, 12.88], [3.73, 16.37, 14.13], [1.87, 15.85, 14.17], [3.73, 18.95, 14.64], [3.73, 17.5, 16.0], [1.87, 16.67, 16.0], [3.73, 18.95, 17.36], [1.87, 15.85, 17.82], [3.73, 16.37, 17.87], [1.87, 17.6, 19.11], [3.73, 18.12, 19.15], [1.87, 15.01, 19.62], [1.86, 16.46, 21.0], [3.72, 17.3, 20.98], [1.86, 15.0, 22.35], [3.71, 18.12, 22.79], [1.84, 17.62, 22.86], [3.71, 16.34, 24.05], [1.84, 15.86, 24.19], [3.7, 18.97, 24.66], [3.69, 17.4, 25.79], [1.82, 16.77, 25.88], [1.86, 4.43, 7.4], [3.73, 1.22, 8.05], [1.87, 1.77, 7.88], [3.73, 3.03, 9.14], [1.86, 3.48, 9.06], [3.73, 0.43, 9.69], [3.73, 1.93, 11.05], [1.87, 2.74, 10.99], [3.73, 0.46, 12.37], [1.87, 3.56, 12.84], [3.73, 3.04, 12.88], [1.87, 1.81, 14.13], [0.0, 1.29, 14.17], [1.87, 4.4, 14.64], [1.87, 2.95, 16.0], [0.0, 2.12, 16.0], [1.87, 4.4, 17.36], [0.0, 1.29, 17.82], [1.87, 1.81, 17.87], [3.73, 3.04, 19.11], [1.87, 3.56, 19.15], [3.73, 0.46, 19.62], [3.72, 1.9, 20.99], [1.85, 2.75, 20.98], [3.7, 0.44, 22.34], [1.85, 3.58, 22.78], [3.71, 3.06, 22.85], [1.83, 1.78, 24.02], [3.69, 1.3, 24.16], [1.85, 4.41, 24.67], [1.81, 2.83, 25.77], [3.67, 2.22, 25.85], [3.73, 9.28, 7.4], [1.86, 6.07, 8.05], [0.0, 6.62, 7.88], [1.87, 7.88, 9.14], [3.73, 8.33, 9.06], [1.86, 5.28, 9.69], [1.87, 6.78, 11.05], [0.0, 7.6, 10.99], [1.87, 5.31, 12.37], [3.73, 8.41, 12.84], [1.87, 7.9, 12.88], [3.73, 6.66, 14.13], [1.87, 6.15, 14.17], [3.73, 9.25, 14.64], [3.73, 7.8, 16.0], [1.87, 6.97, 16.0], [3.73, 9.25, 17.36], [1.87, 6.15, 17.82], [3.73, 6.66, 17.87], [1.87, 7.9, 19.11], [3.73, 8.41, 19.15], [1.87, 5.31, 19.62], [1.88, 6.75, 21.0], [0.01, 7.6, 20.98], [1.88, 5.3, 22.35], [0.02, 8.42, 22.79], [1.89, 7.91, 22.86], [0.03, 6.64, 24.05], [1.89, 6.16, 24.19], [0.03, 9.26, 24.66], [0.04, 7.7, 25.79], [1.91, 7.06, 25.88], [2.8, 9.75, 48.66], [0.93, 10.82, 47.27], [0.93, 8.67, 45.89], [2.8, 9.75, 42.88], [0.94, 10.83, 41.49], [0.93, 8.67, 40.1], [2.8, 9.75, 37.1], [0.94, 10.83, 35.71], [0.93, 8.67, 34.32], [2.72, 9.73, 31.29], [0.86, 10.84, 29.94], [0.87, 8.69, 28.49], [0.93, 6.51, 48.66], [2.8, 7.59, 47.27], [2.8, 5.43, 45.89], [0.93, 6.51, 42.88], [2.8, 7.59, 41.49], [2.8, 5.43, 40.1], [0.93, 6.51, 37.1], [2.8, 7.59, 35.71], [2.8, 5.43, 34.32], [0.91, 6.54, 31.28], [2.77, 7.58, 29.87], [2.82, 5.41, 28.51], [2.8, 3.28, 48.66], [0.93, 4.35, 47.27], [0.93, 2.2, 45.89], [2.8, 3.28, 42.88], [0.94, 4.36, 41.49], [0.93, 2.2, 40.1], [2.8, 3.28, 37.1], [0.94, 4.36, 35.71], [0.93, 2.2, 34.32], [2.85, 3.29, 31.33], [0.97, 4.36, 29.93], [1.01, 2.21, 28.56], [0.93, 0.04, 48.66], [2.8, 1.12, 47.27], [2.8, 18.37, 45.89], [0.93, 0.04, 42.88], [2.8, 1.12, 41.49], [2.8, 18.37, 40.1], [0.93, 0.04, 37.1], [2.8, 1.12, 35.71], [2.8, 18.37, 34.32], [1.01, 0.02, 31.29], [2.87, 1.14, 29.94], [2.86, 18.4, 28.49], [2.8, 16.22, 48.66], [0.93, 17.29, 47.27], [0.93, 15.14, 45.89], [2.8, 16.22, 42.88], [0.94, 17.3, 41.49], [0.93, 15.14, 40.1], [2.8, 16.22, 37.1], [0.94, 17.3, 35.71], [0.93, 15.14, 34.32], [2.82, 16.25, 31.28], [0.96, 17.29, 29.87], [0.91, 15.12, 28.51], [0.93, 12.98, 48.66], [2.8, 14.06, 47.27], [2.8, 11.9, 45.89], [0.93, 12.98, 42.88], [2.8, 14.06, 41.49], [2.8, 11.9, 40.1], [0.93, 12.98, 37.1], [2.8, 14.06, 35.71], [2.8, 11.9, 34.32], [0.88, 12.99, 31.33], [2.76, 14.07, 29.93], [2.72, 11.92, 28.56]], "largest_force_eV_per_A": 0.075}, "notes_on_the_results": {"warnings": ["In the slab of HfS₂, the elements' potentials have shifted from the bulk's by amounts that differ by 0.26 eV, and their mean places its edges."]}, "run_times": ["structure search with the learned potential PET-MAD and D3 (200 atoms): 324 s on 16 vCPUs (AMD EPYC).", "r²SCAN+rVV10 potentials and edges of a bulk crystal in our DFT code, 2 runs (3 to 16 atoms): 5 to 15 s each on 16 vCPUs (AMD EPYC, Intel Xeon).", "HSE06 band edges of a bulk crystal in our DFT code, 2 runs (3 to 16 atoms): 8 to 21 s each on 16 vCPUs (AMD EPYC, Intel Xeon).", "r²SCAN+rVV10 relaxation of a slab in our DFT code, 5 runs (72 to 200 atoms): 107 to 1,233 s each on 16 vCPUs (AMD EPYC, Intel Xeon).", "r²SCAN+rVV10 single point of a slab in our DFT code, 5 runs (72 to 200 atoms): 43 to 339 s each on 16 vCPUs (AMD EPYC, Intel Xeon)."]}